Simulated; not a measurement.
{"formula": "NiAlCr4S8", "space_group": "F-43m", "property": "surface energy and band edges", "of": {"face": "(1 1 1)", "terminations": ["half a plane of Cr, with Al at 0.81 Å beneath it as cut", "half a plane of Cr, with Ni at 0.62 Å beneath it as cut"]}, "method": {"name": "r²SCAN on a slab, with HSE06 for the band edges that are marked so", "program": "dft"}, "notes": ["The cut leaves half of one plane on each side, and a face that ends in a whole plane can have very different values.", "The cut breaks 7.1 Cr–S (2.36 to 2.46 Å), 2.4 Al–S (2.28 Å) and 2.4 Ni–S (2.23 Å) bonds per nm², for the two new faces together.", "The slab's two sides differ, so its energy and stress are their means, and any pair of numbers is in the order of the terminations.", "The slab is bare and stoichiometric. A learned potential (PET-OMat) chose its cut and starting positions, from which r²SCAN relaxed it, with its middle held.", "The remaining notes are on the crystal's structure and ground state.", "r²SCAN's large moments can open a gap in a chalcogenide or pnictide of Fe, Co or Ni that is really a metal, as FeSe is, though a real gap may also be over twice as wide.", "r²SCAN can choose the wrong magnetic order, or give one to a crystal that really has none."], "caution": "Some of these results are doubtful; see the notes after them.", "values": {"mean_surface_energy_J_per_m2": null, "ionisation_energy_eV": null, "electron_affinity_eV": null}, "structure": {"cell": {"a": 9.886}, "sites": [["Ni", "4a", 0, 0, 0], ["Al", "4c", 0.25, 0.25, 0.25], ["Cr", "16e", 0.6303, 0.6303, 0.6303], ["S", "16e", 0.3828, 0.3828, 0.3828], ["S", "16e", 0.8699, 0.8699, 0.8699]], "relaxed_in": "r²SCAN", "starting_structure": "a guess, made by putting other elements into another crystal's structure, and relaxing or resizing it with learned potentials", "slab": {"atoms": 84, "thickness_A": 17.1, "surface_cell": {"a": 7.06, "b": 11.99, "gamma": 90.0}}}, "ground_state": {"method": "r²SCAN", "program": "dft", "energy_above_hull_meV_per_atom": 0, "magnetic_order": "antiferromagnetic"}, "notes_on_the_results": {"notes": ["The slab, or the cell that it's set against, may not have kept the crystal's state of spins and orbitals, since the slab has under a quarter of that cell's gap. So its figures are unreliable, and none is given as a value.", "The remaining notes are on the crystal's structure and ground state.", "In its magnetic order, a distortion strains the crystal by up to 1.9% and shifts atoms by up to 0.08 Å, which is averaged out in the structure that is given."], "on_the_method": {"known_error": "None applies, since it gives no value."}}, "run_times": {"this_property": ["The learned potential PET-OMat, first guess at the structure, which DFT may not use (28 atoms): 7 s on 4 vCPUs (Intel Xeon).", "The learned potential PET-OMat, screening and relaxations of candidate slabs, 8 runs: from 8 s (at most 96 atoms) to 6.8 min (at most 200 atoms, 3 faces) on 16 vCPUs, summing to 21 min.", "r²SCAN single point, 30 runs (spin-polarised): from 15 s (28 atoms, 4×4×4 k-mesh) to 13 min (112 atoms, 24 k-points, cell with vacuum) on 16 vCPUs, summing to 2.1 h.", "r²SCAN single point, 2 runs (168 atoms, spin-polarised, cell with vacuum): 10 min (20 k-points) and 18 min (24 k-points) on 32 vCPUs (Intel Xeon).", "r²SCAN relaxation in a fixed cell, 10 runs (spin-polarised, cell with vacuum): from 51 s (56 atoms, 8 k-points, 6 steps) to 19 min (84 atoms, 24 k-points, 6 steps) on 16 vCPUs, summing to 89 min.", "r²SCAN relaxation in a fixed cell, 3 runs (spin-polarised, cell with vacuum, 5 steps): from 8.4 min (112 atoms, 12 k-points) to 14 min (168 atoms, 12 k-points) on 32 vCPUs (Intel Xeon), summing to 35 min.", "r²SCAN single point with band energies, 4 runs (spin-polarised): from 11 s (28 atoms, 48 k-points, bands at 1 k-point) to 17 min (168 atoms, 6 k-points, bands at 14 k-points, cell with vacuum) on 16 vCPUs, summing to 32 min.", "r²SCAN single point with band energies (28 atoms, 3×3×3 k-mesh, bands at 1 k-point, spin-polarised): 39 s on 4 vCPUs (Intel Xeon).", "r²SCAN single point with band energies (168 atoms, 24 k-points, bands at 14 k-points, spin-polarised, cell with vacuum): 25 min on 32 vCPUs (Intel Xeon).", "HSE06 single point with band energies (28 atoms, 3×3×3 k-mesh, bands at 6 k-points, spin-polarised): 57 s on 16 vCPUs (AMD EPYC).", "HSE06 single point, 3 runs (56 atoms, 6 k-points, spin-polarised, cell with vacuum): 8.5 to 16 min each on 16 vCPUs (Intel Xeon), summing to 34 min.", "HSE06 single point, 2 runs (112 atoms, spin-polarised, cell with vacuum): 24 min (4 k-points) and 32 min (6 k-points) on 32 vCPUs (Intel Xeon).", "Together these used 157 vCPU-hours.", "These runs were for 7 cuts of its faces together."]}}